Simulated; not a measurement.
{"title": "Ordered monolayers of R–COOH (R = octyl) on bare β-Ga₂O₃(010), rebuilt into ridges", "method": "Plane-wave PAW DFT in VASP 6.6.1, at 0 K with no vibrations. rev-vdW-DF2 relaxed the structures, and r²SCAN+rVV10, optB88-vdW and BEEF-vdW are single points on those. The three vdW-DFs use VASP's recommended PAW datasets at 500 eV, and r²SCAN+rVV10 harder ones at 600 eV. The single points have real-space projectors, a dipole correction and on a metal a finer mesh of k-points than the relaxations. Smearing is Gaussian, of 0.15 eV on a metal and otherwise 0.03, and energies are extrapolated to none. At each density, rigid molecules with extended chains were packed from random starts, the learned potential PET-MAD-S with D3 relaxed and varied the best of those, and DFT relaxed the lowest few. The free molecule is the lowest of up to four conformers, with its chain extended. A second search on the potential began from the lowest arrangements of the heads and their protons that it had found with ethyl tails.", "known_errors": "This kind of calculation missed our marks against measured monolayers, each of which was compared at its measured density, or else at the one with the lowest energy per molecule. For 33 layers the change of work function was off by 0.5 to 0.6 eV (69 to 87%, by the functional), mostly too negative, which is about as poor as guessing one value. Only 8 of those were measured from a clean face, and there rev-vdW-DF2 was off by 0.4 eV (56%). The tilts of 22 were off by 23° (109%), mostly too large. The thicknesses of 13 were off by 18%, and the densities of 18 by 19%, both mostly too small. The energies are unchecked. A second, harder search of 55 random layers found a packing over 0.1 eV lower for 3 of them, by up to 0.3 eV (16%). It moved their changes of work function, which depend strongly on the packing, by about 0.14 eV (12%) on average, and by up to 1.6 eV. Finer k-points moved 16 layers' energies by at most 0.02 eV (0.3% on average). The layer is a perfect crystal with at most three molecules in its cell, on a perfect face. So small a cell can space the heads unevenly, which overstates a layer's crowding. A real layer has disordered chains, domains and pinholes, and may rebuild the face, as thiolates do on Cu, Ag and Au by binding adatoms. The search started from the stated form of the head, with acidic protons free to move, so another form may be lower. No barrier to forming the layer, or to its falling apart, was calculated. The energies leave out the entropy that a gas loses on binding, and any solvent, so they don't by themselves say which density forms. ", "face": {"name": "bare β-Ga₂O₃(010), rebuilt into ridges", "made": "The slab was cut from the bulk crystal, with 6 planes, of which the lowest 2 are held. Its back is bare and relaxed. A wide search with a learned potential then found this form, in which a quarter of the top plane's Ga, each with two O, have moved on top of the rest, in rows, so that no Ga on that side has only three O. In rev-vdW-DF2, in our DFT code and a larger cell, it's 0.9 eV per nm² lower than the relaxed cut. It keeps the lattice constants of r²SCAN+rVV10, and was relaxed again in each layer's own cell.", "caveat": "A layer may bind the face as it was cut so much more strongly as to undo this form, which the search didn't try."}, "molecule": {"formula": "C₉H₁₈O₂", "smiles": "OC(=O)CCCCCCCC", "R": "octyl"}, "equation": "R–COOH → RCOO* + H*", "notation": "* marks what is on the face, and a negative energy is downhill from the clean face and the gas. The H* is on one of the face's anions. A tilt is from the face's normal, and the thickness runs from the clean face's highest atom to each molecule's highest, both other than H, and is averaged over the cell's molecules. The change of work function is that of the vacuum level over the face, against that under the slab. It leaves out band bending.", "layers": [{"molecules_per_nm²": 4.37, "area_per_molecule_Å²": 22.9, "molecules_in_the_cell": 3, "k_points": "2×3", "energy_of_the_equation_per_molecule_eV": {"rev-vdW-DF2": -2.45, "r²SCAN+rVV10": -2.8, "optB88-vdW": -2.83, "BEEF-vdW": -1.97}, "energy_per_area_in_rev-vdW-DF2_eV_per_nm²": -10.7, "change_of_work_function_eV": {"rev-vdW-DF2": -2.84, "r²SCAN+rVV10": -2.92, "optB88-vdW": -2.84, "BEEF-vdW": -2.82}, "tilt_of_each_tail_degrees": [25, 38, 34], "thickness_Å": 9.3, "gauche_bonds_within_the_cell's_tails": 0, "each_molecule's_bonds_to_the_face_Å": ["O–Ga 1.98, O–Ga 2.12", "O–Ga 1.98, O–Ga 2.08", "O–Ga 1.96, O–Ga 2.06, O–Ga 2.25"], "packings_relaxed_with_the_potential": 480, "DFT's_other_packings_above_it_eV_per_molecule": [0.03, 0.06, 0.14], "notes_on_the_results": {"doubts": ["One of the face's O has moved by 3.3 Å under the layer, and the values include that change of the face."]}}, {"molecules_per_nm²": 2.91, "area_per_molecule_Å²": 34.4, "molecules_in_the_cell": 2, "k_points": "2×3", "energy_of_the_equation_per_molecule_eV": {"rev-vdW-DF2": -2.68, "r²SCAN+rVV10": -3.05, "optB88-vdW": -3.09, "BEEF-vdW": -2.25}, "energy_per_area_in_rev-vdW-DF2_eV_per_nm²": -7.8, "change_of_work_function_eV": {"rev-vdW-DF2": -2.14, "r²SCAN+rVV10": -2.2, "optB88-vdW": -2.14, "BEEF-vdW": -2.1}, "tilt_of_each_tail_degrees": [61, 62], "thickness_Å": 5.6, "gauche_bonds_within_the_cell's_tails": 0, "each_molecule's_bonds_to_the_face_Å": ["O–Ga 1.94", "O–Ga 1.97, O–Ga 2.02"], "packings_relaxed_with_the_potential": 480, "DFT's_other_packings_above_it_eV_per_molecule": [0.02, 0.04]}, {"molecules_per_nm²": 1.46, "area_per_molecule_Å²": 68.7, "molecules_in_the_cell": 1, "k_points": "2×3", "energy_of_the_equation_per_molecule_eV": {"rev-vdW-DF2": -2.98, "r²SCAN+rVV10": -3.45, "optB88-vdW": -3.38, "BEEF-vdW": -2.4}, "energy_per_area_in_rev-vdW-DF2_eV_per_nm²": -4.3, "change_of_work_function_eV": {"rev-vdW-DF2": -1.43, "r²SCAN+rVV10": -1.48, "optB88-vdW": -1.44, "BEEF-vdW": -1.42}, "tilt_of_each_tail_degrees": [81], "thickness_Å": 2.8, "gauche_bonds_within_the_cell's_tails": 0, "each_molecule's_bonds_to_the_face_Å": ["O–Ga 2.06, O–Ga 2.10, O–Ga 2.21"], "packings_relaxed_with_the_potential": 240, "DFT's_other_packings_above_it_eV_per_molecule": [0.11, 0.2, 0.24], "notes_on_the_results": {"doubts": ["One of the face's Ga has moved by 1.3 Å under the layer, and the values include that change of the face."]}}], "between_the_densities": {"molecules_per_nm²_with_the_lowest_energy_per_molecule": {"rev-vdW-DF2": 1.46, "r²SCAN+rVV10": 1.46, "optB88-vdW": 1.46, "BEEF-vdW": 1.46}, "one_density_is_within_0.05_eV_of_the_lowest_in_every_method": true, "energy_of_each_added_molecule_eV": {"from 1.46 to 2.91 per nm²": {"rev-vdW-DF2": -2.4, "r²SCAN+rVV10": -2.6, "optB88-vdW": -2.8, "BEEF-vdW": -2.1}, "from 2.91 to 4.37 per nm²": {"rev-vdW-DF2": -2.0, "r²SCAN+rVV10": -2.3, "optB88-vdW": -2.3, "BEEF-vdW": -1.4}}, "note": "An added molecule's energy is a small difference between two layers, which magnifies their errors several times."}, "structure_of_one_layer": {"molecules_per_nm²": 4.37, "cell_Å": [[2.884, 11.854, 0.0], [-5.797, 0.0, 0.0], [0.0, 0.0, 42.0]], "atoms_Å": ["Ga -2.88 7.38 1.37 held", "Ga -0.05 4.48 1.37 held", "Ga 1.46 10.06 1.40 held", "Ga -4.38 1.80 1.40 held", "O -1.26 7.88 1.00 held", "O -1.66 3.98 1.00 held", "O 1.37 8.22 1.04 held", "O -4.30 3.64 1.04 held", "O -4.34 0.07 1.01 held", "O 1.42 11.79 1.01 held", "Ga -1.46 0.98 2.49 held", "Ga -1.47 10.88 2.49 held", "Ga -2.79 4.06 2.47 held", "Ga -0.13 7.80 2.47 held", "O 0.07 2.01 2.72 held", "O -2.99 9.85 2.72 held", "O -2.98 2.07 2.68 held", "O 0.05 9.79 2.68 held", "O 0.10 5.85 2.57 held", "O -3.03 6.01 2.57 held", "Ga -2.92 6.93 4.21", "Ga -0.01 4.92 4.22", "Ga 1.57 9.95 4.27", "Ga -4.48 1.91 4.26", "O -1.30 7.79 4.10", "O -1.67 4.12 4.14", "O 1.32 7.97 4.16", "O -4.24 3.90 4.15", "O -1.43 11.84 4.12", "O -1.49 0.01 4.14", "Ga -1.49 1.01 5.70", "Ga -1.40 10.81 5.66", "Ga -2.84 4.06 5.72", "Ga -0.13 7.86 5.63", "O 0.07 2.00 5.70", "O -3.03 2.08 5.71", "O 0.16 9.78 5.69", "O 0.09 5.96 5.74", "O -2.92 5.98 5.80", "Ga -2.79 6.99 7.34", "Ga 0.09 4.99 7.32", "Ga 1.77 9.98 7.36", "Ga -4.52 2.00 7.25", "O -1.22 7.93 7.26", "O -1.50 4.01 7.23", "O -1.50 11.90 7.13", "Ga -1.73 2.80 8.57", "Ga -3.17 -0.20 8.51", "Ga -1.35 6.04 10.19", "Ga 0.01 8.09 8.78", "O -4.24 3.89 7.19", "O 0.03 6.00 8.88", "O -2.87 5.95 8.92", "O 1.48 8.03 7.41", "O -2.98 9.85 5.76", "O -1.52 0.01 7.30", "O -3.18 1.73 8.73", "O -0.17 1.77 8.62", "O 0.40 9.95 8.73", "O -1.44 7.97 10.16", "O 1.18 7.80 10.53", "C 0.87 7.14 11.57", "O -0.04 6.24 11.66", "C 1.66 7.47 12.82", "C 1.36 6.64 14.07", "C 2.53 6.74 15.06", "C 2.26 6.10 16.42", "C 3.46 6.24 17.36", "C 3.26 5.57 18.72", "C 4.45 5.75 19.66", "C 4.28 4.99 20.98", "H 2.72 7.40 12.55", "H 1.48 8.54 13.02", "H 0.43 6.99 14.54", "H 1.18 5.59 13.79", "H 2.79 7.80 15.21", "H 3.42 6.27 14.59", "H 2.02 5.02 16.29", "H 1.37 6.56 16.88", "H 4.36 5.82 16.88", "H 3.67 7.32 17.51", "H 2.35 5.97 19.20", "H 3.07 4.49 18.57", "H 5.37 5.40 19.15", "H 4.60 6.82 19.86", "H 4.16 3.91 20.80", "H 3.38 5.33 21.52", "H 5.14 5.13 21.65", "O -5.54 -1.74 8.93", "C -5.34 -1.04 9.98", "O -4.30 -0.32 10.13", "C -6.33 -1.05 11.13", "C -5.76 -0.57 12.47", "C -4.63 -1.43 13.05", "C -4.19 -0.93 14.43", "C -3.12 -1.80 15.10", "C -2.64 -1.25 16.44", "C -1.57 -2.11 17.10", "C -1.02 -1.53 18.40", "H -7.16 -0.39 10.82", "H -6.77 -2.05 11.19", "H -5.40 0.47 12.35", "H -6.59 -0.53 13.19", "H -3.77 -1.43 12.36", "H -4.97 -2.48 13.13", "H -5.08 -0.87 15.10", "H -3.81 0.10 14.35", "H -3.52 -2.82 15.24", "H -2.26 -1.90 14.42", "H -2.23 -0.23 16.29", "H -3.50 -1.14 17.13", "H -1.98 -3.12 17.29", "H -0.73 -2.26 16.39", "H -1.83 -1.38 19.14", "H -0.55 -0.55 18.23", "H -0.27 -2.19 18.86", "O 3.17 5.18 11.56", "C 3.31 3.99 11.16", "O 4.23 3.80 10.25", "C 2.49 2.87 11.73", "C 2.55 2.89 13.26", "C 3.96 2.65 13.80", "C 4.03 2.72 15.33", "C 5.41 2.41 15.89", "C 5.48 2.47 17.42", "C 6.86 2.10 17.97", "C 6.94 2.15 19.49", "H 1.46 3.02 11.37", "H 2.83 1.91 11.31", "H 2.17 3.86 13.62", "H 1.86 2.12 13.64", "H 4.66 3.40 13.38", "H 4.32 1.67 13.46", "H 3.29 2.01 15.76", "H 3.71 3.73 15.66", "H 5.73 1.40 15.55", "H 6.15 3.12 15.46", "H 5.22 3.49 17.75", "H 4.72 1.80 17.85", "H 7.13 1.08 17.61", "H 7.62 2.78 17.53", "H 6.21 1.47 19.95", "H 6.73 3.17 19.86", "H 7.94 1.87 19.85", "H -0.55 0.90 8.24", "H -3.81 5.93 9.25", "H -2.28 8.36 9.84"]}, "run_times": ["rev-vdW-DF2 relaxation of a molecule in VASP, with the learned potential PET-MAD-S choosing the steps, 2 runs (29 atoms): 282 to 550 s each on 32 vCPUs (AMD EPYC, Intel Xeon).", "single points of a molecule in VASP, in rev-vdW-DF2, optB88-vdW, BEEF-vdW (29 atoms): 417 s on 32 vCPUs (AMD EPYC).", "single points of a molecule in VASP, in r²SCAN+rVV10 (29 atoms): 352 s on 32 vCPUs (AMD EPYC).", "search over packings with the learned potential PET-MAD-S and D3, 36 runs (82 to 147 atoms): 554 to 2,783 s each on 32 vCPUs (AMD EPYC, Intel Xeon).", "rev-vdW-DF2 relaxation in VASP, with the learned potential PET-MAD-S choosing the steps, 15 runs (60 to 147 atoms): 400 to 1,362 s each on 32 vCPUs (AMD EPYC, Intel Xeon).", "single points in VASP, in rev-vdW-DF2, optB88-vdW, BEEF-vdW, 4 runs (60 to 147 atoms): 980 to 1,536 s each on 32 vCPUs (AMD EPYC, Intel Xeon).", "single points in VASP, in r²SCAN+rVV10, 4 runs (60 to 147 atoms): 1,988 to 5,695 s each on 32 vCPUs (AMD EPYC).", "single points in VASP, in rev-vdW-DF2, with spin, 3 runs (89 to 147 atoms): 648 to 815 s each on 32 vCPUs (AMD EPYC, Intel Xeon).", "search over packings with the learned potential PET-MAD-S and D3, 19 runs (71 to 89 atoms): 241 to 576 s each on 16 vCPUs (AMD EPYC, Intel Xeon)."]}